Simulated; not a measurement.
{"formula": "Ni15GeSi4", "space_group": "P4/mmm", "property": "plasma frequency and Fermi velocity", "method": {"name": "r²SCAN", "program": "The DFT code and BoltzTraP2 26.3.1", "known_error": "In our tests on 28 metals, its plasma frequencies missed the measured ones by 13% in the median and were mostly too high, most of all in the magnets Fe and FeSn, at 1.7 and 2.6 times the measured."}, "notes": ["BoltzTraP2 interpolated the bands from 266 irreducible k-points. The sums over the Fermi surface are at 300 K, without spin–orbit coupling. The plasma frequency is Drude's, unscreened. All electrons are taken to have one mean free path λ, which isn't calculated. Correlations that make electrons heavier are left out.", "These are the figures of the magnetic order that is given, and can change much with that order."], "caution": "The crystal's structure or ground state is in some doubt; see the notes after the results.", "structure": {"cell": {"a": 3.479, "c": 17.392}, "sites": [["Ni", "1a", 0, 0, 0], ["Ni", "2e", 0, 0.5, 0.5], ["Ni", "2g", 0, 0, 0.2026], ["Ni", "2g", 0, 0, 0.4008], ["Ni", "4i", 0, 0.5, 0.1039], ["Ni", "4i", 0, 0.5, 0.3017], ["Ge", "1c", 0.5, 0.5, 0], ["Si", "2h", 0.5, 0.5, 0.2023], ["Si", "2h", 0.5, 0.5, 0.4008]], "relaxed_in": "r²SCAN", "starting_structure": "a guess, made by putting other elements into another crystal's structure, and relaxing or resizing it with learned potentials"}, "values": {"plasma_frequency_eV": 1.87, "rms_fermi_velocity_1e5_m_per_s": 1.73, "resistivity_times_mean_free_path_1e-16_ohm_m2": 28.3, "lowest_plasma_frequency_eV": 1.68, "highest_plasma_frequency_eV": 1.96, "resistivity_times_mean_free_path_along_best_axis_1e-16_ohm_m2": 25.1, "resistivity_times_mean_free_path_along_worst_axis_1e-16_ohm_m2": 38.0, "spin_polarisation_of_current_percent": 0}, "ground_state": {"method": "r²SCAN", "program": "dft", "energy_above_hull_meV_per_atom": 1, "magnetic_order": "ferromagnetic", "kind_of_order_is_decided_in_this_method": false}, "notes_on_the_results": {"notes": ["The plasma frequency is 1.96 eV in the ab plane and 1.68 along c, with a root mean square of 1.87.", "The resistivity times λ is 25.1 × 10⁻¹⁶ Ω m² in the ab plane and 38.0 along c, with a harmonic mean of 28.3.", "The mean plasma frequency is 1.32 eV for the majority spin and 1.33 eV for the minority spin, which add in squares. In these sums the two spins have 0.16 and 0.32 states per eV and atom, with root-mean-square velocities of 2.12 and 1.50 × 10⁵ m/s. With one relaxation time, the current's spin polarisation is 0%.", "The remaining notes are on the crystal's structure and ground state.", "The magnetic order is undecided, since the lowest states are too close to rank with confidence. DFT often gives a metal weak moments that the real one lacks, so this one's may not be real."]}, "run_times": {"this_property": ["r²SCAN single point with band energies, 7 runs (20 atoms, 1,024 k-points, spin-polarised): from 53 s (bands at 56 k-points) to 1.8 min (bands at 266 k-points) on 16 vCPUs (AMD EPYC), summing to 9.3 min.", "BoltzTraP2, band interpolation and Boltzmann transport, 3 runs (20 atoms, 30 bands): from 7 s (56 irreducible k-points) to 8 s (266 irreducible k-points) on 4 vCPUs (AMD EPYC), summing to 22 s.", "Together these used 2.5 vCPU-hours."]}}